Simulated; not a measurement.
{"material": "P6₃/mmc MgMoN₂(0001) on Pnma Ca₂GeO₄(010)", "family": "junctions of semiconductors and insulators", "design": {"substrate": "Ca2GeO4", "film": "MgMoN2", "fit": 1}, "method": "One abrupt interface between two stoichiometric slabs in vacuum, at 0 K, with the film strained to the substrate. Indices are on the axes of each space group's standard setting. Each crystal was relaxed beforehand in r²SCAN+rVV10 in VASP. The learned potential PET-MAD ranked its faces and endings, and with D3 chose the arrangement, and but for magnetic metals and some other magnets set the film's thinning and inner displacements and each slab's far face, which DFT holds as they are. r²SCAN+rVV10 in our DFT code (PAW, 480 eV, dipole correction) relaxed up to 6 Å on each side of the interface, and the same atoms of each slab alone, for up to three pairs of endings. The values are those of the pair with the highest work of separation less the cost of its two cuts, which is the potential's less what the bare slabs gain in DFT. Band edges are those of the unstrained bulk crystals in HSE06, plus any spin–orbit shift from r²SCAN in VASP, lined up by the atoms' potentials in each slab's middle, and followed to the interface along any field there.", "check_against_measurements": {"summary": "The valence offsets were compared with published measurements on 103 pairs, whatever face was measured, and the conduction offsets on 40, many of them derived from measured gaps. They were 0.91 and 0.93 eV off (root mean square). Half of the valence offsets were within 0.38 eV, but 19 missed by over 1 eV, and the worst by 3.9 eV. Sorted afterwards, those with a face that is said to be made neutral by a partly filled plane, or with a warning of a field, did no better than predicting no change, and those with a gap of over 6 eV were about 1.2 eV off. The work and the dipole are unchecked. About a fifth of the library was added after this comparison: most of its magnets, ordered alloys and semimetals, every crystal of over 24 atoms, and those with Pr, Nd or a noble gas.", "properties": {"valence offset": {"bar": "missed, with a mean error in a change of 0.92 eV, against a bar of 0.35 and 1.76 for predicting no change", "least_change_taken_as_resolved": "0.95 eV"}, "conduction offset": {"bar": "missed, with a mean error in a change of 0.70 eV, against a bar of 0.35 and 1.42 for predicting no change", "least_change_taken_as_resolved": "0.95 eV"}}}, "warnings": ["Only those faces of Ca₂GeO₄ that have small cells were tried, so it may have one of lower energy.", "Nothing tests how far the two crystals would react in time, or whether this interface could be grown. Other faces, endings or oxygen contents can give very different values."], "caution": "Some of these results are doubtful; see the notes after them.", "substrate": {"formula": "Ca2GeO4", "space_group": "Pnma", "lattice_lengths_A": [11.354, 6.769, 5.237], "face": "(010)", "cells_in_the_ending": 1, "outer_planes_before_relaxing": "CaO₂, Ca₂Ge₂O₄ at 1.7 Å (the cut goes through a plane of Ca₂O₄, and leaves it partly filled, with CaO₂)", "on_the_relaxed_bare_face": "each element's outermost atom lies at a depth of 0.0 Å for O, 0.0 Å for Ca and 1.4 Å for Ge", "hse06_gap_eV": 5.45, "r2scan_rvv10_gap_without_spin_orbit_coupling_eV": 4.23, "spin_orbit_coupling_included": true, "bare_ionisation_energy_eV": 6.72, "bare_electron_affinity_eV": 1.27}, "film": {"formula": "MgMoN2", "space_group": "P6_3/mmc", "lattice_lengths_A": [2.906, 2.906, 10.504], "face": "(0001)", "cells_in_the_ending": 2, "outer_planes_before_relaxing": "Mg, N₂ at 1.3 Å, Mo₂ at 2.6 Å", "on_the_relaxed_bare_face": "each element's outermost atom lies at a depth of 0.0 Å for Mg, 1.1 Å for N and 2.3 Å for Mo", "note": "The lattice lengths are the unstrained crystal's, and the bare levels the strained film's.", "hse06_gap_eV": 1.28, "r2scan_rvv10_gap_without_spin_orbit_coupling_eV": 0.87, "spin_orbit_coupling_included": true, "bare_ionisation_energy_eV": 3.18, "bare_electron_affinity_eV": 1.91}, "fit": "8 cells of MgMoN₂(0001) on 1 of Ca₂GeO₄(010), with [1-100] along [001], in 59.5 Å² and 244 atoms; the film is strained by +4.0% and −2.3% in the plane and −0.1% along its normal", "values": {"valence_offset_eV": 5.67, "conduction_offset_eV": 1.49, "work_of_separation_J_per_m2": 1.93, "shortest_distance_across_A": 1.97, "interface_dipole_eV": 2.13, "alignment": "a broken gap (type III), with the lower conduction edge in Ca₂GeO₄ and the higher valence edge in MgMoN₂"}, "standard_errors": {"valence_offset_eV": 0.2, "conduction_offset_eV": 0.2, "interface_dipole_eV": 0.2}, "definitions": {"valence_offset_eV": "The film's valence edge less the substrate's.", "conduction_offset_eV": "The film's conduction edge less the substrate's.", "work_of_separation_J_per_m2": "The energy to part the interface into two relaxed slabs, with the film still strained.", "shortest_distance_across_A": "The shortest distance between an atom of the substrate and one of the film.", "interface_dipole_eV": "How far joining raises the film's levels against the substrate's, from where a common vacuum level puts them.", "standard_errors": "Rough allowances for tied endings, a field in a slab, charge in r²SCAN's bands or a semimetal's gap on the k-mesh. They aren't statistical, and leave out the method's own error."}, "search": ["the learned potential PET-MAD, with D3's dispersion, relaxed 32 placings, and has a work of separation of 2.35 J/m² for this one", "Ca₂GeO₄ ends, before relaxing and in one cell of its face, in CaO₂, Ca₂Ge₂O₄ at 1.7 Å (the cut goes through a plane of Ca₂O₄, and leaves it partly filled, with CaO₂)", "MgMoN₂(0001) is made neutral by a partly filled outer plane, and ends, before relaxing and in 2 cells of its face, in Mg, N₂ at 1.3 Å, Mo₂ at 2.6 Å"], "other_endings": [], "bonding": "shortest distance across 1.97 Å (Mg–O, the film's atom first); contacts within 1.17 times their covalent radii and 0.7 Å of both atoms' shortest: Mg–O 10.1 per nm² at 1.97–2.37 Å, N–Ca 5.0 per nm² at 2.26–2.30 Å", "structure": {"cell_A": [[5.237, 0.0, 0.0], [0.0, 11.354, 0.0], [0.0, 0.0, 60.48]], "symbols": "Ca O O Ca Ca Ge Ge O O O O O O Ca Ca O O Ca Ca Ge Ge O O O O O O Ca Ca O O Ca Ca Ge Ge O O O O O O Ca Ca O O Ca Ca Ge Ge O O O O O O Ca Ca O O Ca Ca Ge Ge O O O O O O Ca Ca O O Ca Ca Ge Ge O O O O O O Ca Mg N N Mo Mo N N Mg Mg N N Mo Mo N N Mg Mg N N Mo Mo N N Mg Mg N N Mo Mo N N Mg Mg N N Mo Mo N N Mg Mg N N Mo Mo N N Mg Mg N N Mo Mo N N Mg Mg N N Mo Mo N N Mg Mg N N Mo Mo N N Mg Mg N N Mo Mo N N Mg Mg N N Mo Mo N N Mg Mg N N Mo Mo N N Mg Mg N N Mo Mo N N Mg Mg N N Mo Mo N N Mg Mg N N Mo Mo N N Mg Mg N N Mo Mo N N Mg Mg N N Mo Mo N N Mg Mg N N Mo Mo N N Mg Mg N N Mo Mo N N Mg Mg N N Mo Mo N N Mg", "substrate_atoms": 84, "positions_from_the_learned_potential_A": [[4.99, 0.56, 6.98], [4.71, 2.89, 7.39], [3.81, 9.83, 6.93], [2.7, 2.63, 8.75], [5.11, 8.16, 8.36], [5.04, 4.38, 8.35], [2.89, 10.29, 8.34], [3.56, 0.56, 8.61], [4.4, 6.03, 8.14], [1.52, 4.49, 8.51], [1.13, 10.41, 8.23], [3.62, 9.38, 9.68], [4.14, 3.94, 9.87], [2.71, 5.81, 9.84], [5.2, 11.23, 10.14], [1.4, 1.78, 10.39], [1.08, 7.64, 10.31], [2.65, 8.81, 11.77], [5.23, 3.23, 11.74], [0.38, 6.78, 11.7], [2.24, 1.06, 11.76], [1.51, 10.79, 11.77], [1.18, 5.2, 11.68], [3.87, 6.77, 11.71], [3.98, 1.03, 11.74], [1.13, 7.54, 13.13], [1.49, 1.86, 13.13], [0.0, 0.0, 13.43], [2.62, 5.68, 13.43], [4.11, 3.81, 13.72], [3.75, 9.49, 13.72], [2.58, 2.51, 15.12], [0.04, 8.18, 15.12], [4.88, 4.58, 15.12], [2.98, 10.26, 15.12], [3.73, 0.53, 15.12], [4.13, 6.2, 15.12], [1.39, 4.62, 15.12], [1.23, 10.3, 15.12], [3.75, 9.49, 16.52], [4.11, 3.81, 16.52], [2.62, 5.68, 16.81], [0.0, 0.0, 16.81], [1.49, 1.86, 17.1], [1.13, 7.54, 17.1], [2.66, 8.85, 18.5], [5.2, 3.17, 18.5], [0.36, 6.77, 18.5], [2.26, 1.09, 18.5], [1.51, 10.83, 18.5], [1.11, 5.15, 18.5], [3.85, 6.73, 18.5], [4.0, 1.05, 18.5], [1.13, 7.54, 19.9], [1.49, 1.86, 19.9], [0.0, 0.0, 20.19], [2.62, 5.68, 20.19], [4.11, 3.81, 20.49], [3.75, 9.49, 20.49], [2.6, 2.44, 21.81], [0.05, 8.18, 21.77], [4.86, 4.61, 21.84], [3.01, 10.26, 21.89], [3.81, 0.5, 21.97], [4.1, 6.23, 21.91], [1.35, 4.57, 22.03], [1.27, 10.26, 22.0], [3.78, 9.48, 23.31], [4.02, 3.87, 23.23], [2.65, 5.68, 23.61], [0.03, 11.26, 23.74], [1.56, 1.64, 23.8], [1.15, 7.39, 23.74], [2.69, 8.92, 25.16], [0.1, 3.11, 24.78], [0.29, 6.92, 25.18], [2.38, 1.23, 25.34], [1.62, 11.03, 25.85], [0.91, 5.37, 25.89], [3.78, 6.83, 25.28], [4.1, 1.25, 25.24], [0.85, 8.21, 26.28], [1.61, 2.49, 26.35], [3.52, 5.6, 27.37], [3.54, 8.39, 53.55], [2.61, 9.81, 52.39], [5.19, 8.39, 52.31], [4.36, 9.81, 51.07], [1.7, 8.39, 51.16], [2.56, 9.81, 49.85], [5.22, 8.39, 49.8], [3.45, 8.39, 48.51], [0.85, 9.81, 48.51], [4.33, 9.81, 47.17], [1.71, 8.39, 47.17], [2.57, 9.81, 45.88], [5.19, 8.39, 45.88], [4.33, 9.81, 44.59], [1.71, 8.39, 44.59], [3.46, 8.39, 43.26], [0.84, 9.81, 43.26], [2.58, 9.81, 41.92], [5.2, 8.39, 41.92], [4.34, 9.81, 40.63], [1.72, 8.39, 40.63], [2.58, 9.81, 39.34], [5.2, 8.39, 39.34], [3.46, 8.39, 38.01], [0.84, 9.81, 38.01], [4.33, 9.81, 36.67], [1.71, 8.39, 36.67], [2.57, 9.81, 35.38], [5.19, 8.39, 35.38], [4.33, 9.81, 34.09], [1.71, 8.39, 34.09], [3.46, 8.4, 32.77], [0.83, 9.82, 32.76], [2.59, 9.82, 31.46], [5.19, 8.4, 31.45], [4.31, 9.82, 30.12], [1.73, 8.4, 30.2], [2.54, 9.8, 28.92], [5.21, 8.43, 28.93], [0.9, 9.82, 27.62], [3.54, 11.23, 53.55], [2.61, 1.29, 52.39], [5.19, 11.23, 52.31], [4.36, 1.29, 51.07], [1.7, 11.23, 51.16], [2.56, 1.3, 49.85], [5.22, 11.23, 49.8], [3.45, 11.23, 48.51], [0.85, 1.3, 48.51], [4.33, 1.3, 47.17], [1.71, 11.23, 47.17], [2.57, 1.3, 45.88], [5.19, 11.23, 45.88], [4.33, 1.3, 44.59], [1.71, 11.23, 44.59], [3.46, 11.23, 43.26], [0.84, 1.3, 43.26], [2.58, 1.3, 41.92], [5.2, 11.23, 41.92], [4.34, 1.3, 40.63], [1.72, 11.23, 40.63], [2.58, 1.3, 39.34], [5.2, 11.23, 39.34], [3.46, 11.23, 38.01], [0.84, 1.3, 38.01], [4.33, 1.3, 36.67], [1.71, 11.23, 36.67], [2.57, 1.3, 35.38], [5.19, 11.23, 35.38], [4.33, 1.3, 34.09], [1.71, 11.23, 34.09], [3.46, 11.24, 32.76], [0.83, 1.3, 32.75], [2.59, 1.3, 31.46], [5.17, 11.24, 31.41], [4.3, 1.29, 30.1], [1.72, 11.22, 30.18], [2.55, 1.28, 28.94], [5.22, 11.2, 28.85], [0.85, 1.27, 27.73], [3.54, 2.72, 53.55], [2.61, 4.13, 52.39], [5.19, 2.71, 52.31], [4.36, 4.13, 51.07], [1.7, 2.71, 51.16], [2.56, 4.14, 49.85], [5.22, 2.72, 49.8], [3.45, 2.72, 48.51], [0.85, 4.14, 48.51], [4.33, 4.14, 47.17], [1.71, 2.72, 47.17], [2.57, 4.14, 45.88], [5.19, 2.72, 45.88], [4.33, 4.14, 44.59], [1.71, 2.72, 44.59], [3.46, 2.72, 43.26], [0.84, 4.14, 43.26], [2.58, 4.14, 41.92], [5.2, 2.72, 41.92], [4.34, 4.14, 40.63], [1.72, 2.72, 40.63], [2.58, 4.14, 39.34], [5.2, 2.72, 39.34], [3.46, 2.72, 38.01], [0.84, 4.14, 38.01], [4.33, 4.14, 36.67], [1.71, 2.72, 36.67], [2.57, 4.14, 35.38], [5.19, 2.72, 35.38], [4.33, 4.14, 34.09], [1.71, 2.72, 34.09], [3.46, 2.71, 32.76], [0.84, 4.13, 32.76], [2.61, 4.14, 31.45], [5.19, 2.71, 31.41], [4.34, 4.12, 30.13], [1.73, 2.71, 30.17], [2.6, 4.15, 28.9], [5.21, 2.73, 28.85], [1.02, 4.0, 27.65], [3.54, 5.55, 53.55], [2.61, 6.97, 52.39], [5.19, 5.55, 52.31], [4.36, 6.97, 51.07], [1.7, 5.55, 51.16], [2.56, 6.97, 49.85], [5.22, 5.55, 49.8], [3.45, 5.56, 48.51], [0.85, 6.98, 48.51], [4.33, 6.97, 47.17], [1.71, 5.55, 47.17], [2.57, 6.97, 45.88], [5.19, 5.56, 45.88], [4.33, 6.98, 44.59], [1.71, 5.56, 44.59], [3.46, 5.56, 43.26], [0.84, 6.98, 43.26], [2.58, 6.97, 41.92], [5.2, 5.56, 41.92], [4.34, 6.97, 40.63], [1.72, 5.55, 40.63], [2.58, 6.98, 39.34], [5.2, 5.56, 39.34], [3.46, 5.56, 38.01], [0.84, 6.97, 38.01], [4.33, 6.97, 36.67], [1.71, 5.55, 36.67], [2.57, 6.97, 35.38], [5.19, 5.56, 35.38], [4.33, 6.98, 34.09], [1.71, 5.56, 34.09], [3.46, 5.55, 32.77], [0.83, 6.98, 32.77], [2.6, 6.97, 31.46], [5.2, 5.55, 31.42], [4.34, 6.98, 30.16], [1.74, 5.55, 30.2], [2.61, 6.98, 28.91], [0.02, 5.53, 28.83], [0.92, 7.07, 27.87]], "relaxed_positions_A": [[4.99, 0.56, 6.98], [4.71, 2.89, 7.39], [3.81, 9.83, 6.93], [2.7, 2.63, 8.75], [5.11, 8.16, 8.36], [5.04, 4.38, 8.35], [2.89, 10.29, 8.34], [3.56, 0.56, 8.61], [4.4, 6.03, 8.14], [1.52, 4.49, 8.51], [1.13, 10.41, 8.23], [3.62, 9.38, 9.68], [4.14, 3.94, 9.87], [2.71, 5.81, 9.84], [5.2, 11.23, 10.14], [1.4, 1.78, 10.39], [1.08, 7.64, 10.31], [2.65, 8.81, 11.77], [5.23, 3.23, 11.74], [0.38, 6.78, 11.7], [2.24, 1.06, 11.76], [1.51, 10.79, 11.77], [1.18, 5.2, 11.68], [3.87, 6.77, 11.71], [3.98, 1.03, 11.74], [1.13, 7.54, 13.13], [1.49, 1.86, 13.13], [0.0, 0.0, 13.43], [2.62, 5.68, 13.43], [4.11, 3.81, 13.72], [3.75, 9.49, 13.72], [2.58, 2.51, 15.12], [0.04, 8.18, 15.12], [4.88, 4.58, 15.12], [2.98, 10.26, 15.12], [3.73, 0.53, 15.12], [4.13, 6.2, 15.12], [1.39, 4.62, 15.12], [1.23, 10.3, 15.12], [3.75, 9.49, 16.52], [4.11, 3.81, 16.52], [2.62, 5.68, 16.81], [0.0, 0.0, 16.81], [1.49, 1.86, 17.1], [1.13, 7.54, 17.1], [2.66, 8.85, 18.5], [5.2, 3.17, 18.5], [0.36, 6.77, 18.5], [2.26, 1.09, 18.5], [1.51, 10.83, 18.5], [1.11, 5.15, 18.5], [3.85, 6.73, 18.5], [4.0, 1.05, 18.5], [1.13, 7.54, 19.9], [1.49, 1.86, 19.9], [0.0, 0.0, 20.19], [2.62, 5.68, 20.19], [4.11, 3.81, 20.49], [3.75, 9.49, 20.49], [2.6, 2.45, 21.86], [0.05, 8.19, 21.82], [4.87, 4.63, 21.84], [3.01, 10.27, 21.89], [3.8, 0.51, 21.93], [4.1, 6.23, 21.88], [1.37, 4.6, 21.97], [1.26, 10.29, 21.95], [3.78, 9.48, 23.29], [4.03, 3.87, 23.22], [2.65, 5.68, 23.63], [0.04, 11.26, 23.76], [1.52, 1.68, 23.78], [1.17, 7.41, 23.72], [2.72, 8.95, 25.19], [0.05, 3.12, 24.83], [0.31, 6.92, 25.17], [2.35, 1.24, 25.32], [1.61, 11.01, 25.77], [0.94, 5.36, 25.86], [3.8, 6.84, 25.28], [4.07, 1.25, 25.17], [0.87, 8.2, 26.28], [1.58, 2.47, 26.36], [3.51, 5.59, 27.39], [3.54, 8.38, 53.58], [2.61, 9.8, 52.42], [5.19, 8.38, 52.35], [4.35, 9.8, 51.11], [1.7, 8.38, 51.19], [2.56, 9.8, 49.88], [5.22, 8.38, 49.83], [3.45, 8.38, 48.55], [0.85, 9.8, 48.54], [4.33, 9.8, 47.2], [1.71, 8.38, 47.2], [2.57, 9.8, 45.91], [5.19, 8.38, 45.91], [4.33, 9.8, 44.62], [1.71, 8.38, 44.62], [3.45, 8.38, 43.29], [0.84, 9.8, 43.29], [2.58, 9.8, 41.95], [5.2, 8.38, 41.95], [4.34, 9.8, 40.66], [1.72, 8.38, 40.66], [2.58, 9.8, 39.38], [5.2, 8.38, 39.38], [3.45, 8.38, 38.04], [0.84, 9.8, 38.04], [4.33, 9.8, 36.71], [1.71, 8.38, 36.71], [2.57, 9.8, 35.42], [5.19, 8.38, 35.42], [4.33, 9.8, 34.13], [1.71, 8.38, 34.13], [3.46, 8.39, 32.79], [0.83, 9.81, 32.78], [2.59, 9.8, 31.48], [5.18, 8.39, 31.47], [4.3, 9.81, 30.14], [1.73, 8.39, 30.22], [2.54, 9.79, 28.94], [5.21, 8.42, 28.96], [0.88, 9.81, 27.68], [3.54, 11.22, 53.58], [2.61, 1.28, 52.42], [5.19, 11.22, 52.35], [4.35, 1.28, 51.11], [1.7, 11.22, 51.19], [2.56, 1.29, 49.88], [5.22, 11.22, 49.83], [3.45, 11.22, 48.55], [0.85, 1.29, 48.54], [4.33, 1.29, 47.2], [1.71, 11.22, 47.2], [2.57, 1.29, 45.91], [5.19, 11.22, 45.91], [4.33, 1.29, 44.62], [1.71, 11.22, 44.62], [3.45, 11.22, 43.29], [0.84, 1.29, 43.29], [2.58, 1.29, 41.95], [5.2, 11.22, 41.95], [4.34, 1.29, 40.66], [1.72, 11.22, 40.66], [2.58, 1.29, 39.38], [5.2, 11.22, 39.38], [3.45, 11.22, 38.04], [0.84, 1.29, 38.04], [4.33, 1.29, 36.71], [1.71, 11.22, 36.71], [2.57, 1.29, 35.42], [5.19, 11.22, 35.42], [4.33, 1.29, 34.13], [1.71, 11.22, 34.13], [3.46, 11.22, 32.78], [0.83, 1.28, 32.77], [2.59, 1.29, 31.47], [5.17, 11.23, 31.43], [4.3, 1.28, 30.12], [1.72, 11.22, 30.2], [2.55, 1.27, 28.97], [5.21, 11.2, 28.87], [0.88, 1.26, 27.77], [3.54, 2.7, 53.58], [2.61, 4.12, 52.42], [5.19, 2.7, 52.35], [4.35, 4.12, 51.11], [1.7, 2.7, 51.19], [2.56, 4.12, 49.88], [5.22, 2.7, 49.83], [3.45, 2.71, 48.55], [0.85, 4.13, 48.54], [4.33, 4.12, 47.2], [1.71, 2.7, 47.2], [2.57, 4.12, 45.91], [5.19, 2.71, 45.91], [4.33, 4.13, 44.62], [1.71, 2.71, 44.62], [3.45, 2.71, 43.29], [0.84, 4.13, 43.29], [2.58, 4.12, 41.95], [5.2, 2.71, 41.95], [4.34, 4.12, 40.66], [1.72, 2.71, 40.66], [2.58, 4.13, 39.38], [5.2, 2.71, 39.38], [3.45, 2.71, 38.04], [0.84, 4.12, 38.04], [4.33, 4.12, 36.71], [1.71, 2.7, 36.71], [2.57, 4.12, 35.42], [5.19, 2.71, 35.42], [4.33, 4.13, 34.13], [1.71, 2.71, 34.13], [3.46, 2.7, 32.78], [0.84, 4.12, 32.78], [2.61, 4.13, 31.46], [5.19, 2.7, 31.43], [4.34, 4.11, 30.14], [1.73, 2.7, 30.19], [2.6, 4.13, 28.92], [5.22, 2.71, 28.88], [1.01, 3.99, 27.69], [3.54, 5.54, 53.58], [2.61, 6.96, 52.42], [5.19, 5.54, 52.35], [4.35, 6.96, 51.11], [1.7, 5.54, 51.19], [2.56, 6.96, 49.88], [5.22, 5.54, 49.83], [3.45, 5.54, 48.55], [0.85, 6.96, 48.54], [4.33, 6.96, 47.2], [1.71, 5.54, 47.2], [2.57, 6.96, 45.91], [5.19, 5.54, 45.91], [4.33, 6.96, 44.62], [1.71, 5.54, 44.62], [3.45, 5.54, 43.29], [0.84, 6.96, 43.29], [2.58, 6.96, 41.95], [5.2, 5.54, 41.95], [4.34, 6.96, 40.66], [1.72, 5.54, 40.66], [2.58, 6.96, 39.38], [5.2, 5.54, 39.38], [3.45, 5.54, 38.04], [0.84, 6.96, 38.04], [4.33, 6.96, 36.71], [1.71, 5.54, 36.71], [2.57, 6.96, 35.42], [5.19, 5.54, 35.42], [4.33, 6.96, 34.13], [1.71, 5.54, 34.13], [3.47, 5.54, 32.79], [0.84, 6.97, 32.79], [2.6, 6.96, 31.48], [5.2, 5.54, 31.44], [4.34, 6.98, 30.17], [1.74, 5.54, 30.2], [2.6, 6.97, 28.94], [0.02, 5.53, 28.85], [0.92, 7.07, 27.89]], "largest_force_eV_per_A": 0.029}, "notes_on_the_results": {"warnings": ["The slab of Ca₂GeO₄ carries a field, by which its levels are put 0.44 eV lower at the interface than in its middle. The values are less sure for that.", "Ca₂GeO₄'s bare levels, and so the dipole, are those of its partly filled plane, and may be far from a real surface's. So may the line-up, where the crystals hardly bond.", "Alone, the slab of MgMoN₂ has states deep in its gap, as a face that isn't fully reconstructed does. Its bare levels, the dipole and the work may therefore be far from a real surface's, and so may the line-up where the crystals hardly bond.", "In r²SCAN's narrower gaps the two crystals' bands overlap, so charge that passes between them may make the offsets too small."]}, "run_times": ["structure search with the learned potential PET-MAD and D3 (244 atoms): 562 s on 16 vCPUs (AMD EPYC).", "r²SCAN+rVV10 potentials and edges of a bulk crystal in our DFT code, 2 runs (8 to 28 atoms): 4 to 8 s each on 16 vCPUs (AMD EPYC).", "HSE06 band edges of a bulk crystal in our DFT code (28 atoms): 22 s on 60 vCPUs (AMD EPYC).", "HSE06 band edges of a bulk crystal in our DFT code (8 atoms): 5 s on 16 vCPUs (AMD EPYC).", "r²SCAN+rVV10 relaxation of a slab in our DFT code, 3 runs (84 to 244 atoms): 71 to 925 s each on 16 vCPUs (AMD EPYC).", "r²SCAN+rVV10 single point of a slab in our DFT code, 3 runs (84 to 244 atoms): 35 to 337 s each on 16 vCPUs (AMD EPYC)."]}